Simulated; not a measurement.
{"formula": "Gd5Y11O24", "space_group": "P1", "property": "effective masses", "method": {"name": "r²SCAN without spin–orbit coupling or phonons, as the bare bands' conductivity masses, averaged over each edge's carriers at 300 K", "program": "The DFT code and BoltzTraP2 26.3.1", "known_error": "We have no test on magnets or on bands as narrow as its holes', whose masses depend strongly on the functional, and whose real carriers often hop as small polarons."}, "notes": ["A carrier's mass is the harmonic mean over directions.", "The distance to the next band is the least at one k-point, among the states within 0.1 eV of the edge.", "A density-of-states mass is that of one band with both spins which would hold as many carriers.", "Spin–orbit coupling on its heavy atoms can change the masses markedly.", "The moments are held in their order, which a real crystal may have lost at 300 K. Another order, even of nearly the same energy, can halve or double a heavy mass.", "Coordinates of k are in the reciprocal axes of the conventional cell.", "The remaining notes are on the crystal's structure and ground state.", "The gap in r²SCAN is typically 20 to 30% too narrow, by our tests.", "r²SCAN can choose the wrong magnetic order, or give one to a crystal that really has none."], "caution": "The crystal's structure or ground state is in some doubt; see the notes after the results.", "values": {"electron_mass_mₑ": 0.65, "electron_masses_by_direction_mₑ": {"at 13° from [1−1−1]": 0.64, "at 17° from the normal to the ab plane": 0.65, "at 9° from [110]": 0.66}, "electron_density_of_states_mass_mₑ": 0.52, "effective_density_of_conduction_states_at_300_K_per_cm3": 9.4e+18, "conduction_bottom_at": "Γ", "distance_to_the_next_conduction_band_of_its_spin_eV": 0.4, "distance_to_the_conduction_bottom_of_the_other_spin_eV": 0.02, "hole_mass_mₑ": 6.5, "hole_masses_by_direction_mₑ": {"at 11° from [101]": 4.6, "at 3° from [110]": 6.5, "at 11° from [011]": 11}, "hole_density_of_states_mass_mₑ": 4.9, "effective_density_of_valence_states_at_300_K_per_cm3": 2.7e+20, "valence_top_at": "near k = (−0.2, 0.21, 0.2)", "distance_to_the_next_valence_band_of_its_spin_eV": 0.01, "distance_to_the_valence_top_of_the_other_spin_eV": 0.08}, "structure": {"cell": {"a": 9.228, "b": 9.244, "c": 9.245, "alpha": 109.54, "beta": 109.39, "gamma": 109.44}, "sites": [["Gd", "1a", 0, 0, 0], ["Gd", "1a", 0.0315, 0.749, 0.2183], ["Gd", "1a", 0.3143, 0.7803, 0.0315], ["Gd", "1a", 0.7489, 0.2802, 0.9668], ["Gd", "1a", 0.8125, 0.7807, 0.5308], ["Y", "1a", 0.0319, 0.2493, 0.716], ["Y", "1a", 0.065, 0.5633, 0.5007], ["Y", "1a", 0.2503, 0.2829, 0.4686], ["Y", "1a", 0.2818, 0.0312, 0.7486], ["Y", "1a", 0.283, 0.5313, 0.2512], ["Y", "1a", 0.4971, 0.4965, 0.9981], ["Y", "1a", 0.5307, 0.8125, 0.7818], ["Y", "1a", 0.5318, 0.3134, 0.2823], ["Y", "1a", 0.5645, 0.0647, 0.4996], ["Y", "1a", 0.7793, 0.5295, 0.7479], ["Y", "1a", 0.782, 0.032, 0.2505], ["O", "1a", 0.011, 0.3024, 0.4891], ["O", "1a", 0.0134, 0.488, 0.2212], ["O", "1a", 0.0224, 0.0033, 0.2646], ["O", "1a", 0.0449, 0.8022, 0.4822], ["O", "1a", 0.0487, 0.7673, 0.9748], ["O", "1a", 0.055, 0.0452, 0.7913], ["O", "1a", 0.2385, 0.4962, 0.9794], ["O", "1a", 0.2532, 0.2635, 0.2114], ["O", "1a", 0.2717, 0.7927, 0.7793], ["O", "1a", 0.2926, 0.2701, 0.7174], ["O", "1a", 0.3157, 0.8015, 0.2938], ["O", "1a", 0.3243, 0.5628, 0.5211], ["O", "1a", 0.5089, 0.0179, 0.7049], ["O", "1a", 0.5105, 0.2914, 0.5208], ["O", "1a", 0.5167, 0.2577, 0.0189], ["O", "1a", 0.5449, 0.0649, 0.2408], ["O", "1a", 0.5501, 0.5704, 0.2779], ["O", "1a", 0.5549, 0.7594, 0.0105], ["O", "1a", 0.7365, 0.7567, 0.7376], ["O", "1a", 0.7474, 0.5405, 0.9865], ["O", "1a", 0.7709, 0.9916, 0.4775], ["O", "1a", 0.7888, 0.0697, 0.0213], ["O", "1a", 0.8123, 0.5172, 0.5094], ["O", "1a", 0.8236, 0.3031, 0.7574]], "relaxed_in": "r²SCAN", "starting_structure": "a guess, made by putting other elements into another crystal's structure, and relaxing or resizing it with learned potentials"}, "ground_state": {"method": "r²SCAN", "program": "dft", "energy_above_hull_meV_per_atom": 1, "magnetic_order": "ferrimagnetic", "kind_of_order_is_decided_in_this_method": false}, "notes_on_the_results": {"notes": ["The remaining notes are on the crystal's structure and ground state.", "The magnetic order is undecided, since the lowest states are too close to rank with confidence.", "The gap depends on the order: in r²SCAN and on the same k-points, another state, with opposed spins and no net moment, has a gap that is 0.05 eV wider."]}, "run_times": {"this_property": ["r²SCAN single point with band energies, 10 runs (40 atoms, 4×4×4 k-mesh, spin-polarised): from 90 s (bands at 1 k-point) to 6.1 min (bands at 160 k-points) on 16 vCPUs (AMD EPYC), summing to 50 min.", "BoltzTraP2, band interpolation and Boltzmann transport (40 atoms, 29 bands, 565 irreducible k-points): 11 s on 4 vCPUs (AMD EPYC).", "Together these used 13 vCPU-hours."]}}